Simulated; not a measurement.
{"formula": "Er2PoS2", "space_group": "Immm", "property": "band gap", "method": {"name": "HSE06, without phonons or spin–orbit coupling, but for the values that name the coupling", "program": "our DFT code", "known_error": "We have no test against measurement on compounds of Po or At, and in our tests on 56 of Tl, Pb or Bi, HSE06 without spin–orbit coupling missed the measured gap by 0.5 eV on average, and was usually too wide."}, "notes": ["HSE06's band edges were sought on its k-mesh, at points where the ground state's bands lie at or near their edges, and where its own levels pointed to a narrower gap. So a place that symmetry doesn't fix is usually taken from those bands, and is only rough.", "Real 4f levels can lie within the gap, and absorb light below it.", "In our tests on 16 gaps under 4 eV, HSE06 with the coupling was 0.2 eV narrower than measured on average, and it can be 1 eV narrower in an ionic crystal.", "Coordinates of k are in the reciprocal axes of the conventional cell.", "The remaining notes are on the crystal's structure and ground state.", "Nearly all the compounds of Po from which the hull is built are copies of like elements' compounds, so a missing competing phase is likelier than usual.", "Er is calculated as trivalent, with its 4f electrons held in the core, so their moment and levels are left out. Its PAW file is pslibrary's, regenerated with an added f projector that was set by agreement with VASP.", "The ground state's values with spin–orbit coupling are our DFT code's without it, plus the changes that VASP finds in r²SCAN, since our DFT code can't add it with our PAW files that hold 4f electrons in the core."], "caution": "The crystal's structure or ground state is in some doubt; see the notes after the results.", "structure": {"cell": {"a": 4.165, "b": 5.28, "c": 13.438}, "sites": [["Er", "4i", 0, 0, 0.1697], ["Po", "2b", 0, 0.5, 0.5], ["S", "4j", 0.5, 0, 0.2972]], "relaxed_in": "r²SCAN+rVV10", "starting_structure": "a guess, made by putting other elements into another crystal's structure, with its cell estimated from like compounds, by learned potentials and a fit to DFT's volumes"}, "values": {"band_gap_eV": 2.14, "gap_type": "indirect", "valence_top_at": "Γ", "conduction_bottom_at": "near k = (0.27, 0, 1)", "least_direct_gap_eV": 2.45, "least_direct_gap_at": "near k = (0.33, 0, 1)", "band_gap_with_spin_orbit_eV": 1.77, "least_direct_gap_with_spin_orbit_eV": 2.24}, "ground_state": {"method": "r²SCAN+rVV10", "program": "our DFT code", "energy_above_hull_meV_per_atom": 19, "band_gap_eV": 1.77, "band_gap_with_spin_orbit_eV": 1.4, "magnetic_order_without_4f_moments": "none"}, "notes_on_the_results": {"notes": ["The gap with spin–orbit coupling is HSE06's, less the 0.37 eV that the coupling takes from the gap in VASP's r²SCAN on this structure. That is only an estimate, and may be too wide, since VASP's band edges weren't searched for. The least direct gap with it is estimated in the same way. The coupling can't be added in our DFT code, since our PAW files with 4f electrons in the core are only scalar-relativistic.", "The remaining notes are on the crystal's structure and ground state.", "The ground state's band edges weren't searched for again with spin–orbit coupling, so its gap with that may be too wide."]}, "run_times": {"this_property": ["Our DFT code, HSE06 single point with band energies (5 atoms, 72 k-points, bands at 3 k-points): 53 s on 16 vCPUs (Intel Xeon)."]}}